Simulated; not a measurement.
{"property": "migration barrier, by several methods", "host": "GaSb", "host_structure": "zinc-blende", "defect": "interstitial La", "charge": 3, "unpaired_electrons": 0, "definition": "The highest point of the lowest path that was found on which the guest can travel without end in at least one direction, counted from the defect's lowest form (a form is a relaxed local minimum), at a fixed charge and spin. As for diffusion in equilibrium, the path needn't pass through that form, though a guest that starts there has to get out of it first. The guest may take a host atom's site while that atom stays beside it (within 3.3 Å for the lowest form, unless the path has a lower one, and about 4.7 Å on the way, or 0.3 Å more in the larger cell). It leaves out the energy to form the defect, and any trapping at others. That path is r²SCAN's, for travel in all three dimensions. Only this charge was tried. It needn't be the stable one at a given Fermi level.", "in_every_method": "The structures are r²SCAN's, in fixed supercells on the host's r²SCAN lattice, and the other methods' values are at those. A method shares the doubts of those that it builds on. There is no zero-point, thermal or spin–orbit term, and the two functionals have no added dispersion term. The values are for supercells with no spin polarisation, and a state with opposite moments on two parts of the defect can be lower. A charged cell has a uniform background, and no correction, which would nearly cancel in a barrier.", "check_against_measurements": "The measured barriers were of guests and vacancies, mostly in silicon, all under 2.1 eV, and none of a halogen. RPA+ and CCSD(T) came no nearer than r²SCAN. The search can miss a lower form or path, which no later method would mend, and a measured barrier can include trapping or be along a harder direction.", "methods": [{"method": "r²SCAN", "program": "dft", "how": "Plane-wave PAW DFT, on the host's r²SCAN lattice, with the supercell fixed and all atoms free. Forms were relaxed from many starts and joined by climbing-image elastic bands, in r²SCAN at 420 eV, in 64 sites with 2×2×2 k-points. The search then went on from its low forms and hops in 128 sites with one mean-value k-point. In all it took 45 relaxations and 10 bands in r²SCAN. r²SCAN's barrier is from single points on the deciding structures, at 520 eV with 2×2×2 k-points. Those runs were made earlier, and aren't among the times below.", "known_error": "It missed 20 measured barriers in covalent semiconductors by 0.11 eV on average (at worst 0.75 too low).", "barrier_eV": 1.85}, {"method": "HSE06", "program": "dft", "how": "r²SCAN's value, plus the change from r²SCAN to HSE06 in self-consistent single points, in 64 sites at 520 eV with 2×2×2 k-points.", "known_error": "It missed 20 measured barriers in covalent semiconductors by 0.14 eV on average (at worst 0.76 too low).", "barrier_eV": 1.93}, {"method": "RPA+ on r²SCAN's orbitals", "program": "dft", "how": "r²SCAN's value, plus the change from r²SCAN to exact exchange with random-phase correlation and a local short-range correction, evaluated once on r²SCAN's orbitals. That is for the whole cell of 64 sites at 500 eV, without the cores' correlation, at the one k-point (½, ½, 0).", "known_error": "It missed 19 measured barriers in covalent semiconductors by 0.11 eV on average (at worst 0.78 too low). Another k-point moved its change by up to 0.24 eV in a test with a small gap, and by 0.03 or less in four others.", "barrier_eV": 1.89, "each_run_with_its_scf": ["46.5 minutes on 32 vCPUs, with 29 GiB", "39.5 minutes on 32 vCPUs, with 29 GiB"]}, {"method": "RPA+ on HSE06's orbitals", "program": "dft", "how": "HSE06's value, plus the change from HSE06 to exact exchange with random-phase correlation and a local short-range correction, evaluated once on HSE06's orbitals. That is for the whole cell of 64 sites at 500 eV, without the cores' correlation, at the one k-point (½, ½, 0).", "known_error": "It missed 20 measured barriers in covalent semiconductors by 0.11 eV on average (at worst 0.77 too low). Other k-points moved its change by up to 0.05 eV in five hops in Si and Ge.", "barrier_eV": 1.89, "each_run_with_its_scf": ["53.7 minutes on 32 vCPUs, with 38 GiB", "49.2 minutes on 32 vCPUs, with 38 GiB"]}, {"method": "CCSD(T) embedded in RPA+", "program": "dft", "how": "The value in RPA+ on HSE06's orbitals, plus the change when coupled cluster with singles, doubles and perturbative triples replaces it for a region around the defect, in the same cell and at the same k-point. It keeps about 8 to 11 virtual natural orbitals for each occupied one, with an MP2 correction for more. The rest of the crystal stays in RPA+.", "known_error": "It missed 20 measured barriers in covalent semiconductors by 0.11 eV on average (at worst 0.73 too low). A larger region or more virtual orbitals moved it by up to 0.03 eV in five simple closed-shell hops.", "why_null": "It wasn't run, since a region of whole shells, with all the nearest neighbours of the atoms that change, would have over about 48 occupied orbitals, the limit that was set for these machines' memory.", "barrier_eV": null}], "structures": {"about": "r²SCAN's places in the smaller cell, in Å, of the atoms near the change, at the minimum and then at the saddle, where like atoms are paired by nearness. The saddle needn't lie beside the minimum, so the arrows needn't show a single hop, and an atom's periodic image may be nearer to the guest than the place that is shown.", "unit_cell_ang": [[6.132, 0.0, 0.0], [0.0, 6.132, 0.0], [0.0, 0.0, 6.132]], "supercell_ang": [[0.0, 0.0, 12.265], [12.265, 0.0, 0.0], [0.0, 12.265, 0.0]], "atoms": ["La 0.00 0.00 0.00 → -0.83 -0.83 0.83", "Sb 0.00 0.00 3.19 → 0.19 0.18 3.40", "Ga -1.70 -1.70 -1.70 → -1.69 -1.70 -1.86", "Sb -3.19 0.00 0.00 → -3.40 0.18 -0.18", "Ga -1.70 1.70 1.70 → -1.69 1.86 1.70", "Sb 0.00 -3.19 0.00 → 0.19 -3.40 -0.19", "Ga 1.70 1.70 -1.70 → 1.49 1.49 -1.49", "Ga 1.70 -1.70 1.70 → 1.86 -1.69 1.69", "Sb 0.00 0.00 -3.19 → -0.02 -0.02 -3.07", "Sb 0.00 3.19 0.00 → -0.02 3.07 0.02", "Sb 3.19 0.00 0.00 → 3.08 -0.02 0.02"]}, "run_times": ["r²SCAN single point, in the DFT code, 2 runs (65 atoms): 21 to 33 s each on 16 vCPUs (AMD EPYC).", "HSE06 single point, in the DFT code, 2 runs (65 atoms): 264 to 266 s each on 16 vCPUs (AMD EPYC).", "RPA+ single point on r²SCAN's orbitals, in the DFT code, 2 runs (65 atoms): 2,372 to 2,792 s each on 32 vCPUs (AMD EPYC).", "RPA+ single point on HSE06's orbitals, in the DFT code, 2 runs (65 atoms): 2,955 to 3,225 s each on 32 vCPUs (AMD EPYC)."]}